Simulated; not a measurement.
{"material": "Pa-3 RuTe₂(110) on P4₂/nmc ZrO₂(100)", "family": "junctions of semiconductors and insulators", "design": {"substrate": "ZrO2 P4_2/nmc", "film": "RuTe2", "fit": 1}, "method": "One abrupt interface between two stoichiometric slabs in vacuum, at 0 K, with the film strained to the substrate. Indices are on the axes of each space group's standard setting. Each crystal was relaxed beforehand in r²SCAN+rVV10 in VASP. The learned potential PET-MAD ranked its faces and endings, and with D3 chose the arrangement, and but for magnetic metals and some other magnets set the film's thinning and inner displacements and each slab's far face, which DFT holds as they are. r²SCAN+rVV10 in our DFT code (PAW, 480 eV, dipole correction) relaxed up to 6 Å on each side of the interface, and the same atoms of each slab alone, for up to three pairs of endings. The values are those of the pair with the highest work of separation less the cost of its two cuts, which is the potential's less what the bare slabs gain in DFT. Band edges are those of the unstrained bulk crystals in HSE06, plus any spin–orbit shift from r²SCAN in VASP, lined up by the atoms' potentials in each slab's middle, and followed to the interface along any field there.", "check_against_measurements": {"summary": "The valence offsets were compared with published measurements on 103 pairs, whatever face was measured, and the conduction offsets on 40, many of them derived from measured gaps. They were 0.91 and 0.93 eV off (root mean square). Half of the valence offsets were within 0.38 eV, but 19 missed by over 1 eV, and the worst by 3.9 eV. Sorted afterwards, those with a face that is said to be made neutral by a partly filled plane, or with a warning of a field, did no better than predicting no change, and those with a gap of over 6 eV were about 1.2 eV off. The work and the dipole are unchecked. About a fifth of the library was added after this comparison: most of its magnets, ordered alloys and semimetals, every crystal of over 24 atoms, and those with Pr, Nd or a noble gas.", "properties": {"valence offset": {"bar": "missed, with a mean error in a change of 0.92 eV, against a bar of 0.35 and 1.76 for predicting no change", "least_change_taken_as_resolved": "0.95 eV"}, "conduction offset": {"bar": "missed, with a mean error in a change of 0.70 eV, against a bar of 0.35 and 1.42 for predicting no change", "least_change_taken_as_resolved": "0.95 eV"}}}, "warnings": ["Nothing tests how far the two crystals would react in time, or whether this interface could be grown. Other faces, endings or oxygen contents can give very different values."], "caution": "Some of these results are doubtful; see the notes after them.", "substrate": {"formula": "ZrO2", "space_group": "P4_2/nmc", "lattice_lengths_A": [3.596, 3.596, 5.201], "face": "(100)", "cells_in_the_ending": 1, "outer_planes_before_relaxing": "ZrO₂, ZrO₂ at 1.8 Å", "on_the_relaxed_bare_face": "each element's outermost atom lies at a depth of 0.0 Å for O and 0.3 Å for Zr", "hse06_gap_eV": 5.69, "r2scan_rvv10_gap_without_spin_orbit_coupling_eV": 4.58, "spin_orbit_coupling_included": true, "bare_ionisation_energy_eV": 7.11, "bare_electron_affinity_eV": 1.42}, "film": {"formula": "RuTe2", "space_group": "Pa-3", "lattice_lengths_A": [6.417, 6.417, 6.417], "face": "(110)", "cells_in_the_ending": 1, "outer_planes_before_relaxing": "Te, Ru₂Te₂ at 1.1 Å, Te₂ at 2.3 Å (the cut goes through a plane of Te₂, and leaves it partly filled, with Te)", "on_the_relaxed_bare_face": "each element's outermost atom lies at a depth of 0.0 Å for Te and 1.3 Å for Ru", "note": "The lattice lengths are the unstrained crystal's, and the bare levels the strained film's.", "hse06_gap_eV": 0.7, "r2scan_rvv10_gap_without_spin_orbit_coupling_eV": 0.26, "spin_orbit_coupling_included": true, "bare_ionisation_energy_eV": 5.58, "bare_electron_affinity_eV": 4.88}, "fit": "1 cell of RuTe₂(110) on 3 of ZrO₂(100), with [001] along [011], in 56.1 Å² and 159 atoms; the film is strained by −0.7% and −2.9% in the plane and +1.4% along its normal", "values": {"valence_offset_eV": 3.01, "conduction_offset_eV": -1.98, "work_of_separation_J_per_m2": 0.73, "shortest_distance_across_A": 1.94, "interface_dipole_eV": 1.48, "alignment": "straddling (type I), with the lower conduction edge in RuTe₂ and the higher valence edge in RuTe₂"}, "standard_errors": {}, "definitions": {"valence_offset_eV": "The film's valence edge less the substrate's.", "conduction_offset_eV": "The film's conduction edge less the substrate's.", "work_of_separation_J_per_m2": "The energy to part the interface into two relaxed slabs, with the film still strained.", "shortest_distance_across_A": "The shortest distance between an atom of the substrate and one of the film.", "interface_dipole_eV": "How far joining raises the film's levels against the substrate's, from where a common vacuum level puts them."}, "search": ["the learned potential PET-MAD, with D3's dispersion, relaxed 32 placings, and has a work of separation of 0.80 J/m² for this one", "ZrO₂ ends, before relaxing and in one cell of its face, in ZrO₂, ZrO₂ at 1.8 Å", "RuTe₂ ends, before relaxing and in one cell of its face, in Te, Ru₂Te₂ at 1.1 Å, Te₂ at 2.3 Å (the cut goes through a plane of Te₂, and leaves it partly filled, with Te)"], "other_endings": [], "bonding": "shortest distance across 1.94 Å (Ru–O, the film's atom first); contacts within 1.17 times their covalent radii and 0.7 Å of both atoms' shortest: Ru–O 1.8 per nm² at 1.94 Å, Te–Zr 1.8 per nm² at 2.95 Å", "structure": {"cell_A": [[3.596, 5.201, 0.0], [-7.192, 5.201, 0.0], [0.0, 0.0, 57.6]], "symbols": "Zr O O Zr O O Zr O O Zr O O Zr O O Zr O O Zr O O Zr O O Zr O O Zr O O Zr O O Zr O O Zr O O Zr O O Zr O O Zr O O Zr O O Zr O O Zr O O Zr O O Zr O O Zr O O Zr O O Zr O O Zr O O Zr O O Zr O O Zr O O Zr O O Zr O O Zr O O Zr O O Zr O O Te Ru Ru Te Te Te Te Ru Ru Te Te Te Te Ru Ru Te Te Te Te Ru Ru Te Te Te Te Ru Ru Te Te Te Te Ru Ru Te Te Te Te Ru Ru Te Te Te Te Ru Ru Te Te Te Te Ru Ru Te Te Te Te Ru Ru Te Te Te", "substrate_atoms": 99, "positions_from_the_learned_potential_A": [[-3.6, 7.31, 7.48], [-1.8, 6.18, 7.14], [-1.8, 8.63, 7.19], [-1.8, 4.76, 8.74], [-3.59, 5.95, 8.99], [-3.6, 8.59, 9.03], [-3.59, 7.75, 10.96], [-1.8, 6.8, 10.96], [-5.4, 4.19, 10.8], [-1.8, 5.2, 12.65], [-3.6, 6.24, 12.65], [-3.6, 8.84, 12.65], [-3.6, 7.8, 14.44], [-1.8, 6.76, 14.44], [-5.39, 4.16, 14.44], [-1.8, 5.2, 16.24], [-3.6, 6.24, 16.24], [-3.6, 8.84, 16.24], [-3.6, 7.8, 18.04], [-1.8, 6.76, 18.04], [-5.39, 4.16, 18.04], [-1.8, 5.2, 19.84], [-3.6, 6.24, 19.84], [-3.6, 8.84, 19.84], [-3.63, 7.77, 21.55], [-1.87, 6.75, 21.7], [-5.39, 4.12, 21.59], [-1.79, 5.02, 23.6], [-3.7, 6.15, 23.76], [-3.55, 8.79, 23.36], [-3.33, 7.7, 25.13], [-1.66, 6.43, 25.24], [-1.77, 9.02, 25.17], [-0.0, 2.11, 7.48], [-5.39, 6.18, 7.14], [1.8, 3.43, 7.19], [-5.39, 4.76, 8.74], [0.0, 0.75, 8.99], [-0.0, 3.39, 9.03], [0.0, 2.55, 10.96], [-5.39, 6.8, 10.96], [1.8, 4.19, 10.8], [-5.39, 5.2, 12.65], [0.0, 1.04, 12.65], [0.0, 3.64, 12.65], [0.0, 2.6, 14.44], [-5.39, 6.76, 14.44], [1.8, 4.16, 14.44], [-5.39, 5.2, 16.24], [0.0, 1.04, 16.24], [0.0, 3.64, 16.24], [0.0, 2.6, 18.04], [-5.39, 6.76, 18.04], [1.8, 4.16, 18.04], [-5.39, 5.2, 19.84], [0.0, 1.04, 19.84], [0.0, 3.64, 19.84], [-0.01, 2.65, 21.59], [-5.41, 6.7, 21.73], [1.78, 4.16, 21.68], [-5.39, 5.0, 23.4], [0.11, 0.89, 23.84], [-0.05, 3.62, 23.49], [-0.28, 2.39, 25.27], [0.18, 2.06, 27.07], [1.88, 3.3, 25.16], [-0.0, 7.31, 7.48], [1.8, 6.18, 7.14], [-1.8, 3.43, 7.19], [1.8, 4.76, 8.74], [0.0, 5.95, 8.99], [-3.6, 3.39, 9.03], [0.0, 7.75, 10.96], [-1.8, 1.6, 10.96], [-1.8, 4.19, 10.8], [1.8, 5.2, 12.65], [0.0, 6.24, 12.65], [-3.6, 3.64, 12.65], [-3.6, 2.6, 14.44], [-1.8, 1.56, 14.44], [-1.8, 4.16, 14.44], [1.8, 5.2, 16.24], [0.0, 6.24, 16.24], [-3.6, 3.64, 16.24], [-3.6, 2.6, 18.04], [-1.8, 1.56, 18.04], [-1.8, 4.16, 18.04], [1.8, 5.2, 19.84], [0.0, 6.24, 19.84], [-3.6, 3.64, 19.84], [0.02, 7.7, 21.55], [-1.74, 1.59, 21.59], [-1.74, 4.19, 21.64], [1.81, 4.82, 23.75], [0.03, 6.15, 23.33], [-3.56, 3.59, 23.32], [0.02, 7.55, 24.94], [1.61, 6.29, 25.28], [-1.92, 3.7, 25.28], [-0.59, 7.05, 50.46], [-2.57, 8.04, 49.14], [0.93, 5.57, 49.08], [-3.09, 5.38, 49.34], [-5.88, 5.42, 49.31], [2.25, 3.48, 48.23], [-1.26, 2.3, 48.22], [-2.62, 4.19, 46.98], [0.94, 1.56, 46.97], [-1.3, 8.12, 46.96], [-0.36, 5.46, 46.92], [-3.97, 6.14, 45.86], [3.21, 4.83, 45.85], [0.96, 5.48, 44.68], [-2.64, 8.08, 44.69], [0.55, 2.87, 44.69], [-2.22, 2.88, 44.69], [-1.31, 6.12, 43.55], [-4.9, 4.83, 43.53], [0.96, 1.58, 42.39], [-2.64, 4.18, 42.39], [2.28, 5.49, 42.39], [-3.96, 8.07, 42.38], [-0.37, 3.53, 41.25], [-0.37, 7.44, 41.23], [-2.64, 8.08, 40.09], [0.96, 5.48, 40.09], [-3.05, 5.47, 40.09], [-5.82, 5.48, 40.09], [2.29, 3.52, 38.95], [-1.3, 2.23, 38.93], [-2.64, 4.18, 37.79], [0.96, 1.58, 37.79], [-1.31, 8.09, 37.79], [-0.36, 5.47, 37.78], [-3.97, 6.13, 36.65], [3.22, 4.84, 36.63], [0.96, 5.48, 35.49], [-2.64, 8.08, 35.49], [0.55, 2.87, 35.49], [-2.22, 2.88, 35.49], [-1.31, 6.12, 34.35], [-4.9, 4.83, 34.33], [0.96, 1.57, 33.22], [-2.63, 4.18, 33.21], [2.27, 5.49, 33.18], [-3.96, 8.07, 33.17], [-0.38, 3.51, 32.05], [-0.37, 7.45, 32.03], [-2.63, 8.09, 30.9], [0.93, 5.46, 30.9], [-3.02, 5.48, 30.91], [-5.81, 5.5, 30.94], [2.32, 3.56, 29.7], [-1.36, 2.23, 29.73], [-2.69, 4.24, 28.71], [0.99, 1.63, 28.78], [-1.35, 8.05, 28.53], [-0.39, 5.42, 28.52], [-4.12, 6.01, 27.46]], "relaxed_positions_A": [[-3.6, 7.31, 7.48], [-1.8, 6.18, 7.14], [-1.8, 8.63, 7.19], [-1.8, 4.76, 8.74], [-3.59, 5.95, 8.99], [-3.6, 8.59, 9.03], [-3.59, 7.75, 10.96], [-1.8, 6.8, 10.96], [-5.4, 4.19, 10.8], [-1.8, 5.2, 12.65], [-3.6, 6.24, 12.65], [-3.6, 8.84, 12.65], [-3.6, 7.8, 14.44], [-1.8, 6.76, 14.44], [-5.39, 4.16, 14.44], [-1.8, 5.2, 16.24], [-3.6, 6.24, 16.24], [-3.6, 8.84, 16.24], [-3.6, 7.8, 18.04], [-1.8, 6.76, 18.04], [-5.39, 4.16, 18.04], [-1.8, 5.2, 19.84], [-3.6, 6.24, 19.84], [-3.6, 8.84, 19.84], [-3.64, 7.77, 21.57], [-1.86, 6.77, 21.63], [-5.38, 4.13, 21.6], [-1.79, 5.0, 23.64], [-3.7, 6.19, 23.7], [-3.57, 8.82, 23.36], [-3.34, 7.7, 25.13], [-1.67, 6.43, 25.22], [-1.76, 9.01, 25.13], [-0.0, 2.11, 7.48], [-5.39, 6.18, 7.14], [1.8, 3.43, 7.19], [-5.39, 4.76, 8.74], [0.0, 0.75, 8.99], [-0.0, 3.39, 9.03], [0.0, 2.55, 10.96], [-5.39, 6.8, 10.96], [1.8, 4.19, 10.8], [-5.39, 5.2, 12.65], [0.0, 1.04, 12.65], [0.0, 3.64, 12.65], [0.0, 2.6, 14.44], [-5.39, 6.76, 14.44], [1.8, 4.16, 14.44], [-5.39, 5.2, 16.24], [0.0, 1.04, 16.24], [0.0, 3.64, 16.24], [0.0, 2.6, 18.04], [-5.39, 6.76, 18.04], [1.8, 4.16, 18.04], [-5.39, 5.2, 19.84], [0.0, 1.04, 19.84], [0.0, 3.64, 19.84], [-0.01, 2.66, 21.62], [-5.42, 6.72, 21.68], [1.76, 4.16, 21.67], [-5.39, 5.0, 23.41], [0.13, 0.93, 23.8], [-0.06, 3.64, 23.5], [-0.25, 2.39, 25.28], [0.16, 1.94, 27.05], [1.87, 3.31, 25.16], [-0.0, 7.31, 7.48], [1.8, 6.18, 7.14], [-1.8, 3.43, 7.19], [1.8, 4.76, 8.74], [0.0, 5.95, 8.99], [-3.6, 3.39, 9.03], [0.0, 7.75, 10.96], [-1.8, 1.6, 10.96], [-1.8, 4.19, 10.8], [1.8, 5.2, 12.65], [0.0, 6.24, 12.65], [-3.6, 3.64, 12.65], [-3.6, 2.6, 14.44], [-1.8, 1.56, 14.44], [-1.8, 4.16, 14.44], [1.8, 5.2, 16.24], [0.0, 6.24, 16.24], [-3.6, 3.64, 16.24], [-3.6, 2.6, 18.04], [-1.8, 1.56, 18.04], [-1.8, 4.16, 18.04], [1.8, 5.2, 19.84], [0.0, 6.24, 19.84], [-3.6, 3.64, 19.84], [0.01, 7.7, 21.57], [-1.74, 1.59, 21.58], [-1.74, 4.2, 21.64], [1.8, 4.83, 23.74], [0.01, 6.17, 23.31], [-3.54, 3.6, 23.33], [0.03, 7.54, 24.94], [1.62, 6.28, 25.24], [-1.91, 3.69, 25.3], [-0.55, 7.09, 50.49], [-2.54, 8.08, 49.17], [0.97, 5.61, 49.11], [-3.06, 5.43, 49.37], [-5.85, 5.46, 49.34], [2.28, 3.52, 48.26], [-1.22, 2.34, 48.25], [-2.59, 4.23, 47.01], [0.97, 1.6, 47.0], [-1.27, 8.16, 46.99], [-0.33, 5.51, 46.95], [-3.94, 6.18, 45.89], [3.24, 4.88, 45.88], [0.99, 5.52, 44.71], [-2.61, 8.13, 44.72], [0.58, 2.91, 44.71], [-2.19, 2.93, 44.72], [-1.27, 6.17, 43.57], [-4.87, 4.87, 43.56], [0.99, 1.62, 42.42], [-2.61, 4.22, 42.42], [2.32, 5.53, 42.42], [-3.93, 8.11, 42.41], [-0.34, 3.58, 41.28], [-0.34, 7.48, 41.26], [-2.61, 8.12, 40.11], [0.99, 5.53, 40.12], [-3.02, 5.51, 40.12], [-5.79, 5.53, 40.12], [2.32, 3.57, 38.98], [-1.27, 2.27, 38.96], [-2.6, 4.22, 37.82], [0.99, 1.62, 37.82], [-1.28, 8.13, 37.82], [-0.33, 5.51, 37.81], [-3.94, 6.18, 36.68], [3.25, 4.88, 36.66], [0.99, 5.52, 35.52], [-2.61, 8.13, 35.52], [0.58, 2.91, 35.52], [-2.19, 2.93, 35.52], [-1.27, 6.17, 34.38], [-4.87, 4.87, 34.36], [0.99, 1.62, 33.24], [-2.6, 4.22, 33.22], [2.31, 5.54, 33.22], [-3.93, 8.11, 33.21], [-0.34, 3.57, 32.1], [-0.35, 7.49, 32.06], [-2.6, 8.16, 30.88], [0.99, 5.51, 30.89], [-2.99, 5.53, 30.92], [-5.78, 5.57, 30.97], [2.32, 3.55, 29.8], [-1.33, 2.31, 29.78], [-2.61, 4.31, 28.72], [0.98, 1.7, 28.8], [-1.27, 8.15, 28.59], [-0.34, 5.51, 28.56], [-4.12, 6.07, 27.47]], "largest_force_eV_per_A": 0.022}, "notes_on_the_results": {"warnings": ["Alone, the slab of RuTe₂ has states deep in its gap, as a face that isn't fully reconstructed does. Its bare levels, the dipole and the work may therefore be far from a real surface's, and so may the line-up where the crystals hardly bond.", "The joined cell has next to no gap in r²SCAN, so the offsets depend on how the states there are filled.", "The joined cell has rearranged, moving an atom of O in ZrO₂ by 2.5 Å, and another search could end elsewhere.", "The crystals have begun to react or mix, and the values include that. These atoms have lost at least half of their shortest bonds to their own crystal, and are bonded to the other: 1 O of ZrO₂ (from Zr to Ru)."]}, "run_times": ["structure search with the learned potential PET-MAD and D3 (159 atoms): 462 s on 16 vCPUs (AMD EPYC).", "r²SCAN+rVV10 potentials and edges of a bulk crystal in our DFT code, 2 runs (6 to 12 atoms): 4 to 9 s each on 16 vCPUs (AMD EPYC).", "HSE06 band edges of a bulk crystal in our DFT code, 2 runs (6 to 12 atoms): 6 to 16 s each on 16 vCPUs (AMD EPYC, Intel Xeon).", "r²SCAN+rVV10 relaxation of a slab in our DFT code, 3 runs (60 to 159 atoms): 83 to 1,184 s each on 16 vCPUs (AMD EPYC, Intel Xeon).", "r²SCAN+rVV10 single point of a slab in our DFT code, 3 runs (60 to 159 atoms): 80 to 463 s each on 16 vCPUs (AMD EPYC, Intel Xeon)."]}